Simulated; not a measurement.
{"material": "I-42d MgSiAs₂(101) on F-43m CdS(110)", "family": "junctions of semiconductors and insulators", "design": {"substrate": "CdS F-43m", "film": "MgSiAs2", "fit": 1}, "method": "One abrupt interface between two stoichiometric slabs in vacuum, at 0 K, with the film strained to the substrate. Indices are on the axes of each space group's standard setting. Each crystal was relaxed beforehand in r²SCAN+rVV10 in VASP. The learned potential PET-MAD ranked its faces and endings, and with D3 chose the arrangement, and but for magnetic metals and some other magnets set the film's thinning and inner displacements and each slab's far face, which DFT holds as they are. r²SCAN+rVV10 in our DFT code (PAW, 480 eV, dipole correction) relaxed up to 6 Å on each side of the interface, and the same atoms of each slab alone, for up to three pairs of endings. The values are those of the pair with the highest work of separation less the cost of its two cuts, which is the potential's less what the bare slabs gain in DFT. Band edges are those of the unstrained bulk crystals in HSE06, plus any spin–orbit shift from r²SCAN in VASP, lined up by the atoms' potentials in each slab's middle, and followed to the interface along any field there.", "check_against_measurements": {"summary": "The valence offsets were compared with published measurements on 103 pairs, whatever face was measured, and the conduction offsets on 40, many of them derived from measured gaps. They were 0.91 and 0.93 eV off (root mean square). Half of the valence offsets were within 0.38 eV, but 19 missed by over 1 eV, and the worst by 3.9 eV. Sorted afterwards, those with a face that is said to be made neutral by a partly filled plane, or with a warning of a field, did no better than predicting no change, and those with a gap of over 6 eV were about 1.2 eV off. The work and the dipole are unchecked. About a fifth of the library was added after this comparison: most of its magnets, ordered alloys and semimetals, every crystal of over 24 atoms, and those with Pr, Nd or a noble gas.", "properties": {"valence offset": {"bar": "missed, with a mean error in a change of 0.92 eV, against a bar of 0.35 and 1.76 for predicting no change", "least_change_taken_as_resolved": "0.95 eV"}, "conduction offset": {"bar": "missed, with a mean error in a change of 0.70 eV, against a bar of 0.35 and 1.42 for predicting no change", "least_change_taken_as_resolved": "0.95 eV"}}}, "known_limit": "Our DFT code often warns that a k-mesh, which is shifted off Γ, lacks the crystal's symmetry. For 107 bulk crystals with that warning, the HSE06 gaps were within 0.1 eV of VASP's. Its effect on the slabs is untested.", "warnings": ["Nothing tests how far the two crystals would react in time, or whether this interface could be grown. Other faces, endings or oxygen contents can give very different values."], "caution": "Some of these results are doubtful; see the notes after them.", "substrate": {"formula": "CdS", "space_group": "F-43m", "lattice_lengths_A": [5.862, 5.862, 5.862], "face": "(110)", "cells_in_the_ending": 1, "outer_planes_before_relaxing": "CdS, CdS at 2.1 Å", "on_the_relaxed_bare_face": "each element's outermost atom lies at a depth of 0.0 Å for S and 0.7 Å for Cd", "hse06_gap_eV": 2.11, "r2scan_rvv10_gap_without_spin_orbit_coupling_eV": 1.5, "spin_orbit_coupling_included": true, "bare_ionisation_energy_eV": 6.7, "bare_electron_affinity_eV": 4.59}, "film": {"formula": "MgSiAs2", "space_group": "I-42d", "lattice_lengths_A": [5.901, 5.901, 10.67], "face": "(101)", "cells_in_the_ending": 2, "outer_planes_before_relaxing": "Mg, As at 0.6 Å, Mg at 1.3 Å, As₂ at 2.1 Å", "on_the_relaxed_bare_face": "each element's outermost atom lies at a depth of 0.0 Å for As, 0.6 Å for Mg and 2.1 Å for Si", "note": "The lattice lengths are the unstrained crystal's, and the bare levels the strained film's.", "hse06_gap_eV": 1.76, "r2scan_rvv10_gap_without_spin_orbit_coupling_eV": 1.47, "spin_orbit_coupling_included": true, "bare_ionisation_energy_eV": 5.3, "bare_electron_affinity_eV": 3.54}, "fit": "2 cells of MgSiAs₂(101) on 3 of CdS(110), with [010] along [001], in 72.9 Å² and 146 atoms; the film is strained by +2.0% and −0.7% in the plane and −0.2% along its normal", "values": {"valence_offset_eV": 0.88, "conduction_offset_eV": 0.53, "work_of_separation_J_per_m2": 0.95, "shortest_distance_across_A": 2.25, "interface_dipole_eV": -0.51, "alignment": "staggered (type II), with the lower conduction edge in CdS and the higher valence edge in MgSiAs₂"}, "standard_errors": {}, "definitions": {"valence_offset_eV": "The film's valence edge less the substrate's.", "conduction_offset_eV": "The film's conduction edge less the substrate's.", "work_of_separation_J_per_m2": "The energy to part the interface into two relaxed slabs, with the film still strained.", "shortest_distance_across_A": "The shortest distance between an atom of the substrate and one of the film.", "interface_dipole_eV": "How far joining raises the film's levels against the substrate's, from where a common vacuum level puts them."}, "search": ["the learned potential PET-MAD, with D3's dispersion, relaxed 32 placings of 2 pairs of endings, and has a work of separation of 0.98 J/m² for this one", "CdS ends, before relaxing and in one cell of its face, in CdS, CdS at 2.1 Å", "MgSiAs₂(101) is made neutral by a partly filled outer plane, and ends, before relaxing and in 2 cells of its face, in Mg, As at 0.6 Å, Mg at 1.3 Å, As₂ at 2.1 Å"], "other_endings": ["in the same DFT with MgSiAs₂ ending in As, Mg₂ at 0.6 Å, As₂ at 1.5 Å, Si₂ at 1.9 Å, which ranks 0.22 J/m² behind: valence offset +1.10 eV, conduction offset +0.74 eV, dipole −0.63 eV and work of separation 0.83 J/m², with a bare ionisation energy of 4.97 eV for MgSiAs₂ and Mg–S nearest across (its joined cell's furthest atom, of As, moved 1.11 Å)"], "bonding": "shortest distance across 2.25 Å (Si–S, the film's atom first); contacts within 1.17 times their covalent radii and 0.7 Å of both atoms' shortest: Si–S 1.4 per nm² at 2.25 Å, Mg–S 2.7 per nm² at 2.38–2.39 Å, As–Cd 4.1 per nm² at 2.57–2.80 Å", "structure": {"cell_A": [[0.0, 5.862, 0.0], [-12.435, 0.0, 0.0], [0.0, 0.0, 61.44]], "symbols": "Cd S Cd S Cd S Cd S Cd S Cd S Cd S Cd S Cd S Cd S Cd S Cd S Cd S Cd S Cd S Cd S Cd S Cd S Cd S Cd S Cd S Cd S Cd S Cd S Cd S Cd S Cd S Cd S Cd S Cd S Cd S Cd S Cd S Mg As Mg As As Si Si As As Si Si As As Mg Mg As As Mg Mg As As Si Si As As Si Si As As Mg Mg As As Mg Mg As As Si Si As As Si Si As As Mg Mg As As Mg Mg As As Si Si As As Si Si As As Mg Mg As As Mg Mg As As Si Si As As Si Si As As Mg As Mg", "substrate_atoms": 66, "positions_from_the_learned_potential_A": [[-8.28, 0.44, 7.5], [-6.21, 1.59, 6.85], [-6.21, 2.96, 8.95], [-8.28, 4.42, 9.12], [-8.29, 0.05, 11.18], [-6.21, 1.51, 11.09], [-6.22, 2.93, 13.19], [-8.29, 4.4, 13.19], [-8.29, 0.0, 15.26], [-6.22, 1.47, 15.26], [-6.22, 2.93, 17.34], [-8.29, 4.4, 17.34], [-8.29, 0.0, 19.41], [-6.22, 1.47, 19.41], [-6.22, 2.93, 21.48], [-8.29, 4.4, 21.48], [-8.31, 0.16, 23.4], [-6.12, 1.4, 23.43], [-6.13, 3.13, 25.28], [-8.33, 4.3, 25.24], [-8.22, 0.06, 27.21], [-6.02, 1.3, 26.98], [-4.14, 0.44, 7.5], [-2.06, 1.59, 6.85], [-2.07, 2.96, 8.95], [-4.14, 4.42, 9.12], [-4.14, 0.05, 11.18], [-2.07, 1.51, 11.09], [-2.07, 2.93, 13.19], [-4.15, 4.4, 13.19], [-4.15, 0.0, 15.26], [-2.07, 1.47, 15.26], [-2.07, 2.93, 17.34], [-4.15, 4.4, 17.34], [-4.15, 0.0, 19.41], [-2.07, 1.47, 19.41], [-2.07, 2.93, 21.48], [-4.15, 4.4, 21.48], [-4.08, 5.75, 23.68], [-2.1, 1.47, 23.69], [-2.11, 2.8, 25.85], [-4.03, 4.43, 25.97], [-4.23, 5.8, 28.25], [-1.97, 1.33, 28.34], [-12.43, 0.44, 7.5], [-10.36, 1.59, 6.85], [-10.36, 2.96, 8.95], [-12.43, 4.42, 9.12], [-12.43, 0.05, 11.18], [-10.36, 1.51, 11.09], [-10.36, 2.93, 13.19], [0.0, 4.4, 13.19], [0.0, 0.0, 15.26], [-10.36, 1.47, 15.26], [-10.36, 2.93, 17.34], [0.0, 4.4, 17.34], [0.0, 0.0, 19.41], [-10.36, 1.47, 19.41], [-10.36, 2.93, 21.48], [0.0, 4.4, 21.48], [-0.08, 5.79, 23.6], [-10.47, 1.42, 23.48], [-10.44, 2.95, 25.49], [-0.1, 4.34, 25.73], [-12.38, 5.51, 27.99], [-10.47, 1.23, 27.35], [-6.0, 0.09, 53.75], [-4.03, 1.41, 54.59], [-2.35, 5.76, 53.35], [-6.53, 3.63, 52.85], [-12.4, 1.04, 53.02], [-4.51, 2.4, 52.54], [-10.79, 5.6, 51.97], [-8.68, 0.67, 52.09], [-2.62, 3.66, 51.8], [-6.94, 5.18, 51.11], [-0.71, 2.4, 51.21], [-5.15, 0.89, 50.73], [-11.25, 3.76, 50.69], [-3.14, 5.33, 49.85], [-9.21, 2.26, 49.99], [-7.43, 3.98, 49.18], [-1.18, 1.11, 49.26], [-5.5, 2.35, 48.59], [-11.71, 5.29, 48.59], [-3.47, 3.8, 47.77], [-9.69, 0.87, 47.77], [-1.66, 2.34, 47.3], [-7.88, 5.27, 47.3], [-5.96, 0.66, 46.66], [-12.18, 3.59, 46.66], [-4.05, 5.27, 46.02], [-10.26, 2.34, 46.02], [-2.23, 0.87, 45.56], [-8.45, 3.8, 45.56], [-0.21, 5.28, 44.73], [-6.43, 2.35, 44.73], [-4.51, 4.01, 44.08], [-10.72, 1.08, 44.08], [-2.58, 2.35, 43.44], [-8.8, 5.29, 43.44], [-0.56, 3.8, 42.61], [-6.77, 0.87, 42.61], [-11.18, 2.34, 42.15], [-4.97, 5.27, 42.15], [-3.05, 0.66, 41.51], [-9.26, 3.59, 41.51], [-1.13, 5.27, 40.87], [-7.35, 2.34, 40.87], [-11.76, 0.87, 40.4], [-5.54, 3.8, 40.4], [-9.73, 5.28, 39.58], [-3.51, 2.35, 39.58], [-1.59, 4.01, 38.93], [-7.81, 1.08, 38.93], [-12.11, 2.35, 38.29], [-5.89, 5.29, 38.29], [-10.08, 3.8, 37.46], [-3.86, 0.87, 37.46], [-8.27, 2.34, 37.0], [-2.05, 5.27, 37.0], [-0.13, 0.66, 36.36], [-6.35, 3.59, 36.36], [-10.66, 5.27, 35.71], [-4.44, 2.34, 35.71], [-8.84, 0.87, 35.25], [-2.63, 3.8, 35.25], [-6.82, 5.28, 34.43], [-0.6, 2.35, 34.43], [-11.19, 4.04, 33.76], [-4.81, 1.03, 33.84], [-9.31, 2.33, 33.18], [-3.06, 5.16, 32.92], [-7.18, 3.64, 32.53], [-1.07, 0.9, 32.18], [-5.33, 2.29, 31.95], [-11.68, 5.28, 31.79], [-9.71, 0.62, 31.28], [-3.67, 3.58, 30.76], [-7.79, 5.14, 30.84], [-1.68, 2.31, 30.35], [-5.85, 0.58, 30.47], [-12.23, 3.79, 30.0], [-10.07, 2.4, 29.4], [-8.12, 4.01, 28.91], [-6.02, 2.64, 28.95]], "relaxed_positions_A": [[-8.28, 0.44, 7.5], [-6.21, 1.59, 6.85], [-6.21, 2.96, 8.95], [-8.28, 4.42, 9.12], [-8.29, 0.05, 11.18], [-6.21, 1.51, 11.09], [-6.22, 2.93, 13.19], [-8.29, 4.4, 13.19], [-8.29, 0.0, 15.26], [-6.22, 1.47, 15.26], [-6.22, 2.93, 17.34], [-8.29, 4.4, 17.34], [-8.29, 0.0, 19.41], [-6.22, 1.47, 19.41], [-6.22, 2.93, 21.48], [-8.29, 4.4, 21.48], [-8.31, 0.16, 23.41], [-6.12, 1.4, 23.43], [-6.13, 3.13, 25.31], [-8.33, 4.31, 25.23], [-8.22, 0.06, 27.21], [-6.01, 1.28, 26.98], [-4.14, 0.44, 7.5], [-2.06, 1.59, 6.85], [-2.07, 2.96, 8.95], [-4.14, 4.42, 9.12], [-4.14, 0.05, 11.18], [-2.07, 1.51, 11.09], [-2.07, 2.93, 13.19], [-4.15, 4.4, 13.19], [-4.15, 0.0, 15.26], [-2.07, 1.47, 15.26], [-2.07, 2.93, 17.34], [-4.15, 4.4, 17.34], [-4.15, 0.0, 19.41], [-2.07, 1.47, 19.41], [-2.07, 2.93, 21.48], [-4.15, 4.4, 21.48], [-4.08, 5.75, 23.7], [-2.1, 1.48, 23.68], [-2.1, 2.78, 25.88], [-4.02, 4.42, 25.97], [-4.23, 5.76, 28.28], [-1.97, 1.34, 28.34], [-12.43, 0.44, 7.5], [-10.36, 1.59, 6.85], [-10.36, 2.96, 8.95], [-12.43, 4.42, 9.12], [-12.43, 0.05, 11.18], [-10.36, 1.51, 11.09], [-10.36, 2.93, 13.19], [0.0, 4.4, 13.19], [0.0, 0.0, 15.26], [-10.36, 1.47, 15.26], [-10.36, 2.93, 17.34], [0.0, 4.4, 17.34], [0.0, 0.0, 19.41], [-10.36, 1.47, 19.41], [-10.36, 2.93, 21.48], [0.0, 4.4, 21.48], [-0.08, 5.79, 23.62], [-10.47, 1.42, 23.47], [-10.44, 2.95, 25.49], [-0.11, 4.34, 25.72], [-12.38, 5.51, 27.99], [-10.47, 1.23, 27.34], [-5.99, 0.1, 53.76], [-4.03, 1.42, 54.6], [-2.34, 5.77, 53.36], [-6.52, 3.63, 52.86], [-12.39, 1.05, 53.03], [-4.51, 2.41, 52.55], [-10.79, 5.61, 51.98], [-8.67, 0.67, 52.1], [-2.61, 3.66, 51.81], [-6.93, 5.18, 51.12], [-0.7, 2.41, 51.22], [-5.14, 0.9, 50.75], [-11.24, 3.77, 50.7], [-3.13, 5.33, 49.86], [-9.2, 2.27, 50.0], [-7.42, 3.99, 49.19], [-1.17, 1.12, 49.28], [-5.49, 2.36, 48.61], [-11.71, 5.29, 48.61], [-3.46, 3.81, 47.78], [-9.68, 0.87, 47.78], [-1.65, 2.35, 47.31], [-7.87, 5.28, 47.31], [-5.95, 0.66, 46.68], [-12.17, 3.59, 46.68], [-4.04, 5.28, 46.03], [-10.26, 2.35, 46.03], [-2.23, 0.87, 45.57], [-8.44, 3.8, 45.57], [-0.2, 5.29, 44.74], [-6.42, 2.36, 44.74], [-4.5, 4.02, 44.1], [-10.72, 1.08, 44.1], [-2.58, 2.36, 43.45], [-8.79, 5.29, 43.45], [-0.55, 3.81, 42.62], [-6.77, 0.87, 42.62], [-11.18, 2.35, 42.16], [-4.96, 5.28, 42.16], [-3.04, 0.66, 41.52], [-9.26, 3.59, 41.52], [-1.13, 5.28, 40.88], [-7.34, 2.35, 40.88], [-11.75, 0.87, 40.42], [-5.53, 3.8, 40.42], [-9.72, 5.29, 39.59], [-3.51, 2.36, 39.59], [-1.59, 4.02, 38.94], [-7.8, 1.08, 38.94], [-12.1, 2.36, 38.3], [-5.88, 5.29, 38.3], [-10.07, 3.81, 37.47], [-3.85, 0.87, 37.47], [-8.26, 2.35, 37.01], [-2.05, 5.28, 37.01], [-0.13, 0.66, 36.37], [-6.34, 3.59, 36.37], [-10.65, 5.28, 35.73], [-4.43, 2.35, 35.73], [-8.84, 0.87, 35.26], [-2.62, 3.8, 35.26], [-6.81, 5.29, 34.44], [-0.59, 2.36, 34.44], [-11.19, 4.05, 33.76], [-4.8, 1.05, 33.84], [-9.32, 2.32, 33.19], [-3.05, 5.16, 32.93], [-7.19, 3.64, 32.54], [-1.07, 0.91, 32.18], [-5.34, 2.29, 31.95], [-11.68, 5.29, 31.8], [-9.71, 0.63, 31.28], [-3.66, 3.59, 30.76], [-7.79, 5.14, 30.84], [-1.68, 2.32, 30.35], [-5.82, 0.55, 30.49], [-12.23, 3.8, 30.0], [-10.07, 2.4, 29.39], [-8.12, 4.0, 28.91], [-6.03, 2.61, 28.96]], "largest_force_eV_per_A": 0.038}, "notes_on_the_results": {"warnings": ["MgSiAs₂'s bare levels, and so the dipole, are those of its partly filled plane, and may be far from a real surface's. So may the line-up, where the crystals hardly bond."]}, "run_times": ["structure search with the learned potential PET-MAD and D3 (146 atoms): 366 s on 16 vCPUs (AMD EPYC).", "r²SCAN+rVV10 potentials and edges of a bulk crystal in our DFT code, 2 runs (2 to 8 atoms): 13 to 14 s each on 16 vCPUs (Intel Xeon).", "HSE06 band edges of a bulk crystal in our DFT code, 2 runs (2 to 8 atoms): 7 to 16 s each on 16 vCPUs (AMD EPYC, Intel Xeon).", "r²SCAN+rVV10 relaxation of a slab in our DFT code, 5 runs (66 to 146 atoms): 43 to 545 s each on 16 vCPUs (AMD EPYC, Intel Xeon).", "r²SCAN+rVV10 single point of a slab in our DFT code, 5 runs (66 to 146 atoms): 35 to 245 s each on 16 vCPUs (AMD EPYC, Intel Xeon)."]}